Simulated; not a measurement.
{"material": "Pca2₁ HfO₂(100) on P-3m1 SrZn₂As₂(0001)", "family": "junctions of semiconductors and insulators", "design": {"substrate": "SrZn2As2", "film": "HfO2 Pca2_1", "fit": 1}, "method": "One abrupt interface between two stoichiometric slabs in vacuum, at 0 K, with the film strained to the substrate. Indices are on the axes of each space group's standard setting. Each crystal was relaxed beforehand in r²SCAN+rVV10 in VASP. The learned potential PET-MAD ranked its faces and endings, and with D3 chose the arrangement, and but for magnetic metals and some other magnets set the film's thinning and inner displacements and each slab's far face, which DFT holds as they are. r²SCAN+rVV10 in our DFT code (PAW, 480 eV, dipole correction) relaxed up to 6 Å on each side of the interface, and the same atoms of each slab alone, for up to three pairs of endings. The values are those of the pair with the highest work of separation less the cost of its two cuts, which is the potential's less what the bare slabs gain in DFT. Band edges are those of the unstrained bulk crystals in HSE06, plus any spin–orbit shift from r²SCAN in VASP, lined up by the atoms' potentials in each slab's middle, and followed to the interface along any field there.", "check_against_measurements": {"summary": "The valence offsets were compared with published measurements on 103 pairs, whatever face was measured, and the conduction offsets on 40, many of them derived from measured gaps. They were 0.91 and 0.93 eV off (root mean square). Half of the valence offsets were within 0.38 eV, but 19 missed by over 1 eV, and the worst by 3.9 eV. Sorted afterwards, those with a face that is said to be made neutral by a partly filled plane, or with a warning of a field, did no better than predicting no change, and those with a gap of over 6 eV were about 1.2 eV off. The work and the dipole are unchecked. About a fifth of the library was added after this comparison: most of its magnets, ordered alloys and semimetals, every crystal of over 24 atoms, and those with Pr, Nd or a noble gas.", "properties": {"valence offset": {"bar": "missed, with a mean error in a change of 0.92 eV, against a bar of 0.35 and 1.76 for predicting no change", "least_change_taken_as_resolved": "0.95 eV"}, "conduction offset": {"bar": "missed, with a mean error in a change of 0.70 eV, against a bar of 0.35 and 1.42 for predicting no change", "least_change_taken_as_resolved": "0.95 eV"}}}, "warnings": ["Nothing tests how far the two crystals would react in time, or whether this interface could be grown. Other faces, endings or oxygen contents can give very different values."], "caution": "Some of these results are doubtful; see the notes after them.", "substrate": {"formula": "SrZn2As2", "space_group": "P-3m1", "lattice_lengths_A": [4.202, 4.202, 7.247], "face": "(0001)", "cells_in_the_ending": 1, "outer_planes_before_relaxing": "Zn, As at 0.7 Å, Sr at 2.7 Å", "on_the_relaxed_bare_face": "each element's outermost atom lies at a depth of 0.0 Å for Zn, 0.3 Å for As and 2.5 Å for Sr", "hse06_gap_eV": 1.09, "r2scan_rvv10_gap_without_spin_orbit_coupling_eV": 0.73, "spin_orbit_coupling_included": true, "bare_ionisation_energy_eV": 4.71, "bare_electron_affinity_eV": 3.62}, "film": {"formula": "HfO2", "space_group": "Pca2_1", "lattice_lengths_A": [5.223, 5.015, 5.037], "face": "(100)", "cells_in_the_ending": 1, "outer_planes_before_relaxing": "O, O at 0.5 Å, Hf at 1.1 Å, Hf at 1.4 Å (the cut goes through a plane of O₂, and leaves it partly filled, with O)", "on_the_relaxed_bare_face": "each element's outermost atom lies at a depth of 0.0 Å for O and 0.8 Å for Hf", "note": "The lattice lengths are the unstrained crystal's, and the bare levels the strained film's.", "hse06_gap_eV": 6.04, "r2scan_rvv10_gap_without_spin_orbit_coupling_eV": 4.95, "spin_orbit_coupling_included": true, "bare_ionisation_energy_eV": 8.29, "bare_electron_affinity_eV": 2.25}, "fit": "3 cells of HfO₂(100) on 5 of SrZn₂As₂(0001), with [011] along [1-100], in 76.5 Å² and 226 atoms; the film is strained by +2.4% and −1.5% in the plane and −0.1% along its normal", "values": {"valence_offset_eV": -4.24, "conduction_offset_eV": 0.71, "work_of_separation_J_per_m2": 0.94, "shortest_distance_across_A": 1.99, "interface_dipole_eV": -0.65, "alignment": "straddling (type I), with the lower conduction edge in SrZn₂As₂ and the higher valence edge in SrZn₂As₂"}, "standard_errors": {}, "definitions": {"valence_offset_eV": "The film's valence edge less the substrate's.", "conduction_offset_eV": "The film's conduction edge less the substrate's.", "work_of_separation_J_per_m2": "The energy to part the interface into two relaxed slabs, with the film still strained.", "shortest_distance_across_A": "The shortest distance between an atom of the substrate and one of the film.", "interface_dipole_eV": "How far joining raises the film's levels against the substrate's, from where a common vacuum level puts them."}, "search": ["the learned potential PET-MAD, with D3's dispersion, relaxed 32 placings, and has a work of separation of 1.00 J/m² for this one", "SrZn₂As₂ ends, before relaxing and in one cell of its face, in Zn, As at 0.7 Å, Sr at 2.7 Å", "HfO₂ ends, before relaxing and in one cell of its face, in O, O at 0.5 Å, Hf at 1.1 Å, Hf at 1.4 Å (the cut goes through a plane of O₂, and leaves it partly filled, with O)"], "other_endings": [], "bonding": "shortest distance across 1.99 Å (O–Zn, the film's atom first); contacts within 1.17 times their covalent radii and 0.7 Å of both atoms' shortest: O–Zn 6.5 per nm² at 1.99–2.13 Å, Hf–As 3.9 per nm² at 2.86–3.19 Å", "structure": {"cell_A": [[0.0, 7.278, 0.0], [-10.506, -3.639, 0.0], [0.0, 0.0, 60.48]], "symbols": "Zn As Sr As Zn Zn As Sr As Zn Zn As Sr As Zn Zn As Sr As Zn Zn As Sr As Zn Zn As Sr As Zn Zn As Sr As Zn Zn As Sr As Zn Zn As Sr As Zn Zn As Sr As Zn Zn As Sr As Zn Zn As Sr As Zn Zn As Sr As Zn Zn As Sr As Zn Zn As Sr As Zn Zn As Sr As Zn Zn As Sr As Zn Zn As Sr As Zn Zn As Sr As Zn Zn As Sr As Zn O O Hf Hf O O O O Hf Hf O O O O Hf Hf O O O O Hf Hf O O O O Hf Hf O O O O Hf Hf O O O O Hf Hf O O O O Hf Hf O O O O Hf Hf O O O O Hf Hf O O O O Hf Hf O O O O Hf Hf O O O O Hf Hf O O O O Hf Hf O O O O Hf Hf O O O O Hf Hf O O O O Hf Hf O O O O Hf Hf O O O O Hf Hf O O O O Hf Hf O O O O Hf Hf O O", "substrate_atoms": 100, "positions_from_the_learned_potential_A": [[-6.3, 1.21, 7.01], [-8.41, 2.43, 7.36], [-8.4, 0.0, 9.47], [-6.3, 1.21, 11.44], [-8.4, 2.43, 12.16], [-6.3, 1.21, 14.03], [-8.4, 2.43, 14.75], [-8.4, 0.0, 16.71], [-6.3, 1.21, 18.68], [-8.4, 2.43, 19.4], [-6.3, 1.21, 21.27], [-8.4, 2.43, 21.99], [-8.4, 0.0, 23.96], [-6.3, 1.21, 25.93], [-8.4, 2.43, 26.65], [-6.3, 1.21, 28.52], [-8.38, 2.42, 29.23], [-8.41, -0.0, 31.28], [-6.29, 1.2, 33.36], [-8.55, 2.41, 33.81], [-2.1, 1.21, 7.01], [-4.21, 2.43, 7.36], [-4.2, 0.0, 9.47], [-2.1, 1.21, 11.44], [-4.2, 2.43, 12.16], [-2.1, 1.21, 14.03], [-4.2, 2.43, 14.75], [-4.2, 0.0, 16.71], [-2.1, 1.21, 18.68], [-4.2, 2.43, 19.4], [-2.1, 1.21, 21.27], [-4.2, 2.43, 21.99], [-4.2, 0.0, 23.96], [-2.1, 1.21, 25.93], [-4.2, 2.43, 26.65], [-2.1, 1.21, 28.52], [-4.23, 2.42, 29.22], [-4.22, -0.0, 31.24], [-2.01, 1.24, 32.94], [-3.98, 2.42, 33.8], [-4.2, 4.85, 7.01], [-6.31, -1.21, 7.36], [-6.3, 3.64, 9.47], [-4.2, 4.85, 11.44], [-6.3, -1.21, 12.16], [-4.2, 4.85, 14.03], [-6.3, -1.21, 14.75], [-6.3, 3.64, 16.71], [-4.2, 4.85, 18.68], [-6.3, -1.21, 19.4], [-4.2, 4.85, 21.27], [-6.3, -1.21, 21.99], [-6.3, 3.64, 23.96], [-4.2, 4.85, 25.93], [-6.3, -1.21, 26.65], [-4.2, 4.85, 28.52], [-6.31, -1.22, 29.25], [-6.32, 3.63, 31.34], [-4.15, 4.82, 33.25], [-6.28, -1.29, 33.78], [-8.41, -2.43, 7.01], [-0.0, 2.43, 7.36], [-10.51, -3.64, 9.47], [-8.4, -2.43, 11.44], [-10.51, -1.21, 12.16], [-8.4, -2.43, 14.03], [-10.51, -1.21, 14.75], [0.0, 0.0, 16.71], [-8.4, -2.43, 18.68], [-10.51, -1.21, 19.4], [-8.4, -2.43, 21.27], [-10.51, -1.21, 21.99], [0.0, 0.0, 23.96], [-8.4, -2.43, 25.93], [-10.51, -1.21, 26.65], [-8.4, -2.43, 28.52], [-10.5, -1.2, 29.2], [-10.47, 3.65, 31.14], [-8.47, -2.43, 33.34], [-0.05, 2.57, 33.74], [-0.0, 4.85, 7.01], [-2.1, 6.06, 7.36], [-2.1, 3.64, 9.47], [-0.0, 4.85, 11.44], [-2.1, 6.07, 12.16], [-0.0, 4.85, 14.03], [-2.1, 6.07, 14.75], [-2.1, 3.64, 16.71], [-0.0, 4.85, 18.68], [-2.1, 6.07, 19.4], [-0.0, 4.85, 21.27], [-2.1, 6.07, 21.99], [-2.1, 3.64, 23.96], [-0.0, 4.85, 25.93], [-2.1, 6.07, 26.65], [-0.0, 4.85, 28.52], [-2.11, 6.08, 29.2], [-2.13, 3.66, 31.12], [-0.11, 4.89, 33.02], [-2.13, 6.23, 33.71], [-4.59, 4.6, 53.47], [-4.64, 1.1, 53.32], [-2.81, 1.02, 52.5], [-6.39, 1.01, 52.36], [-3.18, -0.75, 51.68], [-2.87, 2.77, 51.44], [-1.15, 0.93, 50.88], [-4.96, 1.12, 50.58], [-4.61, -0.86, 49.97], [-4.55, 2.89, 49.67], [-2.95, -0.22, 49.06], [-6.2, -0.68, 48.66], [-4.45, 4.79, 48.35], [-4.72, 1.66, 47.89], [-2.77, 1.06, 47.34], [-6.38, 0.92, 47.0], [-3.42, -0.68, 46.48], [-2.95, 2.69, 45.97], [-1.2, 0.87, 45.78], [-5.17, 1.14, 45.27], [-4.63, -0.89, 44.75], [-4.52, 2.88, 44.41], [-2.96, -0.16, 43.86], [-6.18, -0.67, 43.35], [-4.43, 4.79, 43.18], [-4.72, 1.66, 42.67], [-2.77, 1.06, 42.12], [-6.38, 0.92, 41.79], [-3.42, -0.68, 41.27], [-2.94, 2.71, 40.8], [-1.16, 0.87, 40.38], [-5.1, 1.11, 40.04], [-4.6, -0.84, 39.54], [-4.48, 2.81, 39.15], [-2.94, -0.42, 38.47], [-6.19, -1.11, 38.34], [-4.34, 4.45, 37.58], [-4.74, 1.27, 37.36], [-2.8, 0.96, 36.79], [-6.32, 1.01, 36.24], [-2.8, -0.75, 35.67], [-3.0, 2.64, 35.61], [-1.09, 0.96, 53.47], [-1.14, 4.74, 53.32], [-9.81, 1.02, 52.5], [-2.89, 4.65, 52.36], [-10.18, -0.75, 51.68], [-9.88, 2.77, 51.44], [-8.15, 0.93, 50.88], [-1.46, 4.76, 50.58], [-1.11, 2.78, 49.97], [-1.05, 6.53, 49.67], [-9.95, -0.22, 49.06], [-2.7, 2.96, 48.66], [-0.94, 1.15, 48.35], [-1.21, 5.3, 47.89], [-9.77, 1.06, 47.34], [-2.88, 4.56, 47.0], [-10.42, -0.68, 46.48], [-9.96, 2.69, 45.97], [-8.2, 0.87, 45.78], [-1.67, 4.78, 45.27], [-1.13, 2.75, 44.75], [-1.02, 6.52, 44.41], [-9.97, -0.16, 43.86], [-2.68, 2.97, 43.35], [-0.93, 1.15, 43.18], [-1.21, 5.3, 42.67], [-9.77, 1.06, 42.12], [-2.88, 4.56, 41.79], [-10.42, -0.68, 41.27], [-9.96, 2.71, 40.8], [-8.18, 0.88, 40.4], [-1.63, 4.77, 40.01], [-1.12, 2.83, 39.55], [-0.99, 6.47, 39.11], [-9.96, -0.42, 38.51], [-2.65, 2.51, 38.26], [-0.84, 0.68, 37.4], [-1.26, 4.89, 37.29], [-9.84, 0.87, 36.79], [-2.9, 4.57, 36.25], [-10.15, -0.87, 35.74], [-9.42, 2.52, 35.65], [-8.09, 0.96, 53.47], [-8.15, -2.53, 53.32], [-6.31, 4.66, 52.5], [-9.89, -2.63, 52.36], [-6.68, 2.89, 51.68], [-6.37, -0.87, 51.44], [-4.65, 4.57, 50.88], [-8.47, -2.52, 50.58], [-8.12, 2.78, 49.97], [-8.05, -0.75, 49.67], [-6.45, 3.42, 49.06], [-9.7, 2.96, 48.66], [-7.95, 1.15, 48.35], [-8.22, -1.98, 47.89], [-6.27, 4.7, 47.34], [-9.88, -2.71, 47.0], [-6.92, 2.96, 46.48], [-6.45, -0.95, 45.97], [-4.7, 4.51, 45.78], [-8.67, -2.5, 45.27], [-8.13, 2.75, 44.75], [-8.02, -0.76, 44.41], [-6.46, 3.48, 43.86], [-9.69, 2.97, 43.35], [-7.94, 1.15, 43.18], [-8.22, -1.98, 42.67], [-6.27, 4.7, 42.12], [-9.88, -2.71, 41.79], [-6.92, 2.96, 41.27], [-6.45, -0.93, 40.82], [-4.67, 4.5, 40.42], [-8.64, -2.52, 40.04], [-8.13, 2.82, 39.55], [-8.0, -0.8, 39.15], [-6.43, 3.21, 38.56], [-9.68, 2.49, 38.26], [-7.88, 0.69, 37.44], [-8.25, -2.33, 37.41], [-6.31, 4.61, 36.88], [-9.72, -2.82, 36.25], [-6.49, 2.96, 35.83], [-6.13, -1.01, 35.72]], "relaxed_positions_A": [[-6.3, 1.21, 7.01], [-8.41, 2.43, 7.36], [-8.4, 0.0, 9.47], [-6.3, 1.21, 11.44], [-8.4, 2.43, 12.16], [-6.3, 1.21, 14.03], [-8.4, 2.43, 14.75], [-8.4, 0.0, 16.71], [-6.3, 1.21, 18.68], [-8.4, 2.43, 19.4], [-6.3, 1.21, 21.27], [-8.4, 2.43, 21.99], [-8.4, 0.0, 23.96], [-6.3, 1.21, 25.93], [-8.4, 2.43, 26.65], [-6.3, 1.21, 28.52], [-8.38, 2.41, 29.25], [-8.42, -0.01, 31.25], [-6.29, 1.2, 33.37], [-8.54, 2.39, 33.81], [-2.1, 1.21, 7.01], [-4.21, 2.43, 7.36], [-4.2, 0.0, 9.47], [-2.1, 1.21, 11.44], [-4.2, 2.43, 12.16], [-2.1, 1.21, 14.03], [-4.2, 2.43, 14.75], [-4.2, 0.0, 16.71], [-2.1, 1.21, 18.68], [-4.2, 2.43, 19.4], [-2.1, 1.21, 21.27], [-4.2, 2.43, 21.99], [-4.2, 0.0, 23.96], [-2.1, 1.21, 25.93], [-4.2, 2.43, 26.65], [-2.1, 1.21, 28.52], [-4.22, 2.42, 29.24], [-4.2, -0.01, 31.21], [-2.01, 1.23, 33.0], [-4.01, 2.4, 33.79], [-4.2, 4.85, 7.01], [-6.31, -1.21, 7.36], [-6.3, 3.64, 9.47], [-4.2, 4.85, 11.44], [-6.3, -1.21, 12.16], [-4.2, 4.85, 14.03], [-6.3, -1.21, 14.75], [-6.3, 3.64, 16.71], [-4.2, 4.85, 18.68], [-6.3, -1.21, 19.4], [-4.2, 4.85, 21.27], [-6.3, -1.21, 21.99], [-6.3, 3.64, 23.96], [-4.2, 4.85, 25.93], [-6.3, -1.21, 26.65], [-4.2, 4.85, 28.52], [-6.31, -1.22, 29.27], [-6.31, 3.63, 31.29], [-4.16, 4.81, 33.3], [-6.28, -1.28, 33.77], [-8.41, -2.43, 7.01], [-0.0, 2.43, 7.36], [-10.51, -3.64, 9.47], [-8.4, -2.43, 11.44], [-10.51, -1.21, 12.16], [-8.4, -2.43, 14.03], [-10.51, -1.21, 14.75], [0.0, 0.0, 16.71], [-8.4, -2.43, 18.68], [-10.51, -1.21, 19.4], [-8.4, -2.43, 21.27], [-10.51, -1.21, 21.99], [0.0, 0.0, 23.96], [-8.4, -2.43, 25.93], [-10.51, -1.21, 26.65], [-8.4, -2.43, 28.52], [-10.49, -1.21, 29.22], [-10.47, 3.64, 31.13], [-8.46, -2.43, 33.39], [-0.06, 2.56, 33.73], [-0.0, 4.85, 7.01], [-2.1, 6.06, 7.36], [-2.1, 3.64, 9.47], [0.0, 4.85, 11.44], [-2.1, 6.07, 12.16], [0.0, 4.85, 14.03], [-2.1, 6.07, 14.75], [-2.1, 3.64, 16.71], [0.0, 4.85, 18.68], [-2.1, 6.07, 19.4], [0.0, 4.85, 21.27], [-2.1, 6.07, 21.99], [-2.1, 3.64, 23.96], [0.0, 4.85, 25.93], [-2.1, 6.07, 26.65], [0.0, 4.85, 28.52], [-2.11, 6.07, 29.21], [-2.12, 3.65, 31.12], [-0.12, 4.89, 33.06], [-2.13, 6.21, 33.71], [-4.57, 4.6, 53.45], [-4.62, 1.11, 53.3], [-2.79, 1.03, 52.48], [-6.37, 1.01, 52.34], [-3.16, -0.75, 51.66], [-2.85, 2.77, 51.42], [-1.13, 0.93, 50.86], [-4.94, 1.12, 50.56], [-4.59, -0.86, 49.95], [-4.53, 2.89, 49.65], [-2.93, -0.22, 49.04], [-6.18, -0.68, 48.64], [-4.43, 4.79, 48.33], [-4.7, 1.66, 47.87], [-2.75, 1.06, 47.32], [-6.36, 0.93, 46.99], [-3.4, -0.68, 46.46], [-2.93, 2.69, 45.95], [-1.18, 0.87, 45.76], [-5.15, 1.14, 45.25], [-4.61, -0.89, 44.73], [-4.5, 2.88, 44.39], [-2.94, -0.16, 43.84], [-6.16, -0.67, 43.33], [-4.41, 4.79, 43.17], [-4.7, 1.66, 42.66], [-2.75, 1.06, 42.11], [-6.36, 0.93, 41.77], [-3.4, -0.68, 41.25], [-2.93, 2.71, 40.81], [-1.15, 0.87, 40.38], [-5.09, 1.11, 40.04], [-4.59, -0.85, 39.51], [-4.48, 2.81, 39.12], [-2.93, -0.38, 38.48], [-6.19, -1.1, 38.35], [-4.33, 4.48, 37.58], [-4.73, 1.28, 37.36], [-2.79, 0.98, 36.76], [-6.32, 1.03, 36.23], [-2.84, -0.73, 35.69], [-2.98, 2.66, 35.62], [-1.07, 0.96, 53.45], [-1.12, 4.75, 53.3], [-9.79, 1.03, 52.48], [-2.87, 4.65, 52.34], [-10.16, -0.75, 51.66], [-9.86, 2.77, 51.42], [-8.13, 0.93, 50.86], [-1.44, 4.76, 50.56], [-1.09, 2.78, 49.95], [-1.03, 6.53, 49.65], [-9.93, -0.22, 49.04], [-2.68, 2.96, 48.64], [-0.92, 1.15, 48.33], [-1.19, 5.3, 47.87], [-9.75, 1.06, 47.32], [-2.86, 4.57, 46.99], [-10.4, -0.68, 46.46], [-9.94, 2.69, 45.95], [-8.18, 0.87, 45.76], [-1.65, 4.78, 45.25], [-1.11, 2.75, 44.73], [-1.0, 6.52, 44.39], [-9.95, -0.16, 43.84], [-2.66, 2.97, 43.33], [-0.91, 1.15, 43.17], [-1.19, 5.3, 42.66], [-9.75, 1.06, 42.11], [-2.86, 4.57, 41.77], [-10.4, -0.68, 41.25], [-9.94, 2.71, 40.81], [-8.16, 0.88, 40.41], [-1.62, 4.77, 40.01], [-1.11, 2.83, 39.52], [-0.99, 6.48, 39.07], [-9.95, -0.4, 38.51], [-2.65, 2.52, 38.26], [-0.82, 0.7, 37.38], [-1.26, 4.91, 37.29], [-9.84, 0.89, 36.77], [-2.89, 4.59, 36.22], [-10.14, -0.84, 35.75], [-9.41, 2.54, 35.67], [-8.07, 0.96, 53.45], [-8.13, -2.53, 53.3], [-6.29, 4.66, 52.48], [-9.87, -2.62, 52.34], [-6.66, 2.89, 51.66], [-6.36, -0.87, 51.42], [-4.63, 4.57, 50.86], [-8.45, -2.52, 50.56], [-8.1, 2.78, 49.95], [-8.03, -0.75, 49.65], [-6.43, 3.42, 49.04], [-9.68, 2.96, 48.64], [-7.93, 1.15, 48.33], [-8.2, -1.98, 47.87], [-6.25, 4.7, 47.32], [-9.86, -2.71, 46.99], [-6.9, 2.96, 46.46], [-6.43, -0.95, 45.95], [-4.68, 4.51, 45.76], [-8.65, -2.5, 45.25], [-8.11, 2.75, 44.73], [-8.0, -0.76, 44.39], [-6.44, 3.48, 43.84], [-9.67, 2.97, 43.33], [-7.92, 1.15, 43.17], [-8.2, -1.98, 42.66], [-6.25, 4.7, 42.11], [-9.86, -2.71, 41.77], [-6.9, 2.96, 41.25], [-6.44, -0.93, 40.83], [-4.65, 4.5, 40.42], [-8.62, -2.52, 40.03], [-8.12, 2.82, 39.52], [-8.01, -0.79, 39.13], [-6.42, 3.23, 38.56], [-9.68, 2.49, 38.28], [-7.87, 0.71, 37.45], [-8.25, -2.33, 37.4], [-6.3, 4.64, 36.85], [-9.7, -2.79, 36.2], [-6.46, 2.99, 35.84], [-6.12, -0.97, 35.73]], "largest_force_eV_per_A": 0.023}, "notes_on_the_results": {"warnings": ["HfO₂'s bare levels, and so the dipole, are those of its partly filled plane, and may be far from a real surface's. So may the line-up, where the crystals hardly bond.", "Alone, the slab of HfO₂ has rearranged, moving an atom of O by 1.3 Å. Its bare levels are that slab's, and the work is measured against it."]}, "run_times": ["structure search with the learned potential PET-MAD and D3 (226 atoms): 722 s on 16 vCPUs (AMD EPYC).", "r²SCAN+rVV10 potentials and edges of a bulk crystal in our DFT code, 2 runs (5 to 12 atoms): 5 to 10 s each on 16 vCPUs (AMD EPYC, Intel Xeon).", "HSE06 band edges of a bulk crystal in our DFT code, 2 runs (5 to 12 atoms): 7 to 11 s each on 16 vCPUs (AMD EPYC).", "r²SCAN+rVV10 relaxation of a slab in our DFT code, 3 runs (100 to 226 atoms): 40 to 1,981 s each on 16 vCPUs (AMD EPYC, Intel Xeon).", "r²SCAN+rVV10 single point of a slab in our DFT code, 3 runs (100 to 226 atoms): 60 to 1,075 s each on 16 vCPUs (Intel Xeon)."]}